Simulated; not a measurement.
{"formula": "Sr3SeO6", "space_group": "Cc", "property": "orbital make-up of the electronic states", "method": {"name": "r²SCAN, with Löwdin's projections of the states", "program": "our DFT code", "known_error": "In our tests on 61 crystals, our DFT code and VASP agreed within 0.05 eV on a centre and 1 point on a share nine times in ten, but another choice of orbitals often changes a share by 10 to 60% of itself, and typically moves a centre by 0.1 eV, or by 0.3 for an early metal's d and 0.7 for a metal's p."}, "notes": ["Our DFT code projects the states on free atoms' orbitals, made orthogonal by Löwdin's method, and our own script averages over energy, so counts and shares are approximate.", "A shell's centre is the mean energy of the middle 80% of its filled states, over all its element's atoms, and its marks are the means around their 10% and 90% points. Its count includes its share of the bonds, so a formally empty shell has one too.", "What a shell has below the lowest energy that is counted, as in the 2s bands of N, O and F, is left out, so its count can be short.", "Energies are from the valence-band top, and states are counted down to −12 eV. A shell may have gaps between its marks, so its centre is a mean and needn't be a level. Weight in a distant band can pull a mark far out, and the centre too.", "The shares of the highest filled and the lowest empty state are means over any states that are degenerate with them. Those within 0.3 eV can differ, since a flatter band nearby can outweigh that state.", "The empty d shell of Sr is projected on for the shares, and not for the counts.", "The d shell of Sr is wide enough to take in part of the neighbours' states, so its weight in the filled states can be too high.", "These states are calculated without spin–orbit coupling, which would split Se 4p.", "The remaining notes are on the crystal's structure and ground state.", "The gap in r²SCAN is typically 20 to 30% too narrow, by our tests."], "caution": "Some of these results are doubtful; see the notes after them.", "values": {"filled_shells": {"Se 4p": {"electrons_per_atom": 1.4, "centre_eV": -5.82, "lower_mark_eV": -6.2, "upper_mark_eV": -5.4}, "O 2p": {"electrons_per_atom": 5.1, "centre_eV": -2.09, "lower_mark_eV": -5.3, "upper_mark_eV": -0.5}}, "shares_within_0.3_eV_of_the_valence_band_top_percent": {"O 2p": 95, "Sr 4d": 4, "the rest": 1}, "shares_within_0.3_eV_of_the_conduction_band_bottom_percent": {"O 2p": 45, "Sr 4d": 4, "the rest": 50}, "shares_of_the_highest_filled_state_percent": {"O 2p": 96, "Sr 4d": 3, "the rest": 1}, "shares_of_the_lowest_empty_state_percent": {"O 2p": 41, "Sr 4d": 3, "the rest": 56}}, "structure": {"cell": {"a": 9.879, "b": 17.402, "c": 9.89, "beta": 108.12}, "sites": [["Sr", "4a", 0, 0.0698, 0], ["Sr", "4a", 0.0479, 0.2434, 0.5323], ["Sr", "4a", 0.0541, 0.3933, 0.0281], ["Sr", "4a", 0.1051, 0.4314, 0.402], ["Sr", "4a", 0.1818, 0.0816, 0.3633], ["Sr", "4a", 0.1906, 0.2227, 0.9355], ["Sr", "4a", 0.2607, 0.0902, 0.7273], ["Sr", "4a", 0.2868, 0.4046, 0.7807], ["Sr", "4a", 0.2916, 0.2664, 0.2978], ["Se", "4a", 0.4002, 0.2534, 0.6451], ["Se", "4a", 0.4029, 0.416, 0.1432], ["Se", "4a", 0.4043, 0.0831, 0.1515], ["O", "4a", 0.0029, 0.1796, 0.2674], ["O", "4a", 0.0043, 0.2397, 0.0287], ["O", "4a", 0.0105, 0.3252, 0.2409], ["O", "4a", 0.0159, 0.087, 0.5285], ["O", "4a", 0.0265, 0.3445, 0.7601], ["O", "4a", 0.0289, 0.1447, 0.7691], ["O", "4a", 0.053, 0.4752, 0.6445], ["O", "4a", 0.2521, 0.1408, 0.1592], ["O", "4a", 0.2739, 0.0131, 0.0503], ["O", "4a", 0.2802, 0.2443, 0.7457], ["O", "4a", 0.2798, 0.4747, 0.012], ["O", "4a", 0.2824, 0.3312, 0.54], ["O", "4a", 0.2906, 0.1816, 0.5211], ["O", "4a", 0.2917, 0.4155, 0.2577], ["O", "4a", 0.3106, 0.3305, 0.0547], ["O", "4a", 0.4039, 0.0318, 0.3152], ["O", "4a", 0.404, 0.1324, 0.988], ["O", "4a", 0.4952, 0.4996, 0.2321]], "relaxed_in": "r²SCAN", "starting_structure": "a guess, made by putting other elements into another crystal's structure, and relaxing or resizing it with learned potentials"}, "ground_state": {"method": "r²SCAN", "program": "our DFT code", "energy_above_hull_meV_per_atom": 0, "magnetic_order": "none"}, "notes_on_the_results": {"notes": ["The rest of the states lies in shells that aren't named, such as most elements' outer s, or in no orbital, as between the atoms. At the conduction-band bottom it is so large that the named shells are a poor description. Most metals' empty p shells aren't projected on, so their neighbours' counts and shares take in part of that weight.", "The remaining notes are on the crystal's structure and ground state.", "Learned potentials relaxed some other structures of this formula and put them higher, and DFT didn't calculate them, so one may still be lower."]}, "run_times": {"this_property": ["Our DFT code, r²SCAN single point with density of states, 2 runs (60 atoms, 3×3×3 k-mesh, 294-point k-mesh for the density of states): 9.1 to 12 min each on 16 vCPUs (AMD EPYC).", "Of these, the runs added for the analysis of the shells (methods run: r²SCAN) used 3.1 vCPU-hours.", "Of these, the runs added for the analysis of the band edges (methods run: r²SCAN) used 2.4 vCPU-hours.", "A calculation may also rest on runs that weren't added for it."]}}